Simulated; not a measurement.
{"formula": "Ag3US4", "space_group": "P2/c", "property": "Bader charges", "method": {"name": "r²SCAN, with Bader's analysis of the density", "program": "our DFT code", "known_error": "In our tests on over 100 crystals, our DFT code's and VASP's mean charges of an element differed by 0.01 e in the median, and by about 0.3 e at most, in perchlorates, where our DFT code's match a calculation with all the electrons."}, "notes": ["Sites are numbered by element in the order of the structure's list, and are given only where an element's atoms differ by 0.05 e or more.", "A Bader charge is not an oxidation state: in a salt it's usually smaller, and in an alloy it also counts how the atoms share the space.", "Our own script averages the atoms' charges, and gives any maximum of the density on a bond between two like atoms of a non-metal or metalloid to those atoms.", "The values leave out spin–orbit coupling.", "The remaining notes are on the crystal's structure and ground state.", "A partly filled 5f shell has several states in r²SCAN, and a calculation can end in one that is up to 0.1 eV per atom above the lowest, with another gap and another ranking of the magnetic orders.", "The ground state's moments on uranium are the spins alone, without the orbital moments that spin–orbit coupling brings. The real moments on uranium, and their order, may be quite different, or they may vanish.", "r²SCAN puts the filled 5f levels of uranium too high and the empty ones too low, so the real gap may be much wider than r²SCAN's.", "r²SCAN can choose the wrong magnetic order, or give one to a crystal that really has none."], "caution": "The crystal's structure or ground state is in some doubt; see the notes after the results.", "values": {"mean_charges_e": {"Ag": 0.51, "U": 2.14, "S": -0.92}, "charges_of_unlike_sites_e": {"S1": -0.87, "S2": -0.96}, "mean_basin_volumes_Å3": {"Ag": 18.2, "U": 18.4, "S": 22.5}}, "structure": {"cell": {"a": 6.588, "b": 7.761, "c": 6.796, "beta": 110.19}, "sites": [["Ag", "2e", 0, 0.1348, 0.25], ["Ag", "2e", 0, 0.6375, 0.25], ["Ag", "2f", 0.5, 0.3769, 0.25], ["U", "2f", 0.5, 0.8494, 0.25], ["S", "4g", 0.2425, 0.3753, 0.5118], ["S", "4g", 0.2697, 0.1093, 0.0003]], "relaxed_in": "r²SCAN", "starting_structure": "a guess, made by putting other elements into another crystal's structure, and relaxing or resizing it with learned potentials"}, "ground_state": {"method": "r²SCAN", "program": "our DFT code", "energy_above_hull_meV_per_atom": 0, "magnetic_order": "antiferromagnetic"}, "notes_on_the_results": {"notes": ["The remaining notes are on the crystal's structure and ground state.", "The ground state's band edges weren't searched for again with spin–orbit coupling, so its gap with that may be too wide."]}, "run_times": {"this_property": ["Our DFT code, r²SCAN single point with Bader charges (32 atoms, 160 k-points, spin-polarised): 3.4 min on 16 vCPUs (Intel Xeon)."]}}